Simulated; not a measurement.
{"property": "energy of slip along a plane", "host": "GaAs", "host_structure": "zinc-blende", "slip": "slip by 1/2[1 -1 0] on (1 1 1), in the shuffle set", "condition": "10×10²⁰ free holes per cm³", "series": ["The slip by 1/2[1 -1 0] on (1 1 1), in the shuffle set in zinc-blende GaAs, by free carriers"], "definition": "It's the generalised stacking-fault energy: the excess over the perfect crystal, for each unit of area, as the crystal above a plane slips on that below. Its highest value is the unstable fault energy, and isn't a dislocation's Peierls barrier. On the straight path the atoms and the cell relax only along the normal. Its second half mirrors its first. On the free path they also relax sideways, at right angles to the vector. No atom relaxes along the vector, and the plane keeps its smallest cell, so a lower route may exist. The carriers have a uniform background of opposite charge in place of dopants, in the neutral crystal's lattice. The smearing weakens their binding, and a deep level can draw only on the carriers of this short cell.", "method": "r²SCAN, with plane waves and PAW, in a leaning periodic cell of 14 atoms with no vacuum, and one slip plane in its 23 Å. The learned potential PET-MAD mapped 165 shifts, up to 1.4 Å to either side of the straight path, in the unstrained neutral crystal. Its lowest route gave the free path's starts. The plane waves faded out smoothly about a cutoff of 390 eV, with Gaussian smearing of 0.1 eV, and energies are taken to zero width. It was relaxed on 9×9×1 k-points, and its energy is on 20×20×2. The DFT code's search for lower electronic states ran on each final structure, and included magnetic ones. HSE06, PBEsol and LDA repeated the highest points as single points on r²SCAN's structures, at 300, 300 and 300 eV. The structures were scaled by 0.999 for PBEsol and 0.989 for LDA, which brings the pure host to that functional's own volume. HSE06 took the coarser mesh, and its energies add r²SCAN's change from that to the finer one. There is no spin–orbit coupling, and no vibration or temperature. Neighbours are listed out to 2.99 Å, or to 1.22 times the nearest one's distance if that is more.", "known_errors": "The energy of slip hasn't been checked against measurements. Cells half as long again moved six curves' tops by 0.3% on average. A search on a wider grid, with about four times the points, found no lower unbroken path for any of 20 curves drawn at random. The effect of strain or of carriers hasn't been checked against measurements.", "doubts": ["Some of these results are doubtful; see the notes after them."], "geometry_r2SCAN": {"vector_in_the_printed_cells_ang": [2.004, -3.471, 0.0], "its_length_ang": 4.008, "gap_between_the_atomic_planes_ang": 2.454}, "straight_path": {"highest_energy_mJ_per_m2": {"r2SCAN": 1300, "HSE06": 1293, "PBEsol": 1110, "LDA": 1164}, "its_share_of_the_vector": 0.5, "steepest_slope_r2SCAN_GPa": 10.95, "curve_r2SCAN": {"share_of_the_vector": [0.071, 0.143, 0.214, 0.286, 0.357, 0.429, 0.5], "energy_mJ_per_m2": [39.3, 151, 340, 601, 909, 1185, 1300], "restoring_stress_GPa": [2.57, 5.23, 7.91, 10.22, 10.86, 7.51, 0.0], "expansion_along_the_normal_ang": [0.0], "shortest_distance_across_the_plane_ang": ["Ga–As 2.46", "Ga–As 2.48", "Ga–As 2.52", "Ga–As 2.59", "Ga–As 2.71", "Ga–As 2.88", "Ga–As 3.08"]}, "at_the_highest_point_r2SCAN": {"on_the_coarser_mesh_mJ_per_m2": 1326, "nearest_inequivalent_atoms": [{"element": "Ga", "height_ang": -4.51, "neighbours_ang": "3 As at 2.450, 1 As at 2.482", "bader_charge_e": 0.75}, {"element": "As", "height_ang": -2.03, "neighbours_ang": "3 Ga at 2.469, 1 Ga at 2.482", "bader_charge_e": -0.66}, {"element": "Ga", "height_ang": -1.17, "neighbours_ang": "3 As at 2.469", "bader_charge_e": 0.78}, {"element": "As", "height_ang": 1.17, "neighbours_ang": "3 Ga at 2.492", "bader_charge_e": -0.76}, {"element": "Ga", "height_ang": 2.09, "neighbours_ang": "1 As at 2.457, 3 As at 2.492", "bader_charge_e": 0.74}, {"element": "As", "height_ang": 4.55, "neighbours_ang": "4 Ga at 2.455", "bader_charge_e": -0.71}], "cell_ang": [[4.008, 0.0, 0.0], [2.004, 3.471, 0.0], [-1.002, -0.578, 22.963]], "atoms_ang": ["As 0.000 0.000 1.201", "Ga 2.004 1.157 2.013", "As 2.004 1.157 4.476", "Ga 4.008 2.314 5.280", "As 4.008 2.314 7.763", "Ga 0.000 0.000 8.624", "As 3.006 1.735 10.960", "Ga 5.010 2.892 11.884", "As 5.010 2.892 14.341", "Ga 1.002 0.578 15.160", "As 1.002 0.578 17.613", "Ga 3.006 1.735 18.438", "As 3.006 1.735 20.888", "Ga 5.010 2.892 21.710"]}}, "free_path": {"highest_energy_mJ_per_m2": {"r2SCAN": 1212, "HSE06": 1206, "PBEsol": 1022, "LDA": 1070}, "its_share_of_the_vector": 0.5, "curve_r2SCAN": {"share_of_the_vector": [0.071, 0.143, 0.214, 0.286, 0.357, 0.429, 0.5, 0.571, 0.643, 0.714, 0.786, 0.857, 0.929], "energy_mJ_per_m2": [39.3, 151, 335, 586, 872, 1116, 1212, 1116, 872, 586, 335, 151, 39.3], "restoring_stress_GPa": [2.56, 5.16, 7.67, 9.65, 9.79, 6.34, 0.0, -6.34, -9.79, -9.65, -7.67, -5.16, -2.56], "move_to_the_side_ang": [-0.04, -0.1, -0.17, -0.3, -0.43, -0.51, -0.43, -0.3, -0.17, -0.1, -0.04], "shortest_distance_across_the_plane_ang": ["Ga–As 2.46", "Ga–As 2.48", "Ga–As 2.52", "Ga–As 2.59", "Ga–As 2.69", "Ga–As 2.85", "Ga–As 3.04", "Ga–As 2.85", "Ga–As 2.69", "Ga–As 2.59", "Ga–As 2.52", "Ga–As 2.48", "Ga–As 2.46"]}, "at_the_highest_point_r2SCAN": {"on_the_coarser_mesh_mJ_per_m2": 1231, "nearest_inequivalent_atoms": [{"element": "Ga", "height_ang": -4.46, "neighbours_ang": "2 As at 2.450, 1 As at 2.456, 1 As at 2.476", "bader_charge_e": 0.76}, {"element": "As", "height_ang": -1.99, "neighbours_ang": "1 Ga at 2.426, 1 Ga at 2.476, 2 Ga at 2.491", "bader_charge_e": -0.66}, {"element": "Ga", "height_ang": -1.13, "neighbours_ang": "1 As at 2.426, 2 As at 2.491", "bader_charge_e": 0.78}, {"element": "As", "height_ang": 1.13, "neighbours_ang": "1 Ga at 2.457, 2 Ga at 2.524", "bader_charge_e": -0.76}, {"element": "Ga", "height_ang": 2.08, "neighbours_ang": "1 As at 2.450, 1 As at 2.457, 2 As at 2.524", "bader_charge_e": 0.74}, {"element": "As", "height_ang": 4.53, "neighbours_ang": "2 Ga at 2.452, 2 Ga at 2.457", "bader_charge_e": -0.71}], "cell_ang": [[4.008, 0.0, 0.0], [2.004, 3.471, 0.0], [-1.446, -0.835, 22.9]], "atoms_ang": ["As 0.135 0.078 1.236", "Ga 2.140 1.235 2.052", "As 2.157 1.245 4.512", "Ga 4.165 2.405 5.323", "As 4.003 2.311 7.792", "Ga -0.046 -0.026 8.653", "As 2.676 1.545 10.909", "Ga 4.638 2.678 11.860", "As 4.712 2.720 14.309", "Ga 0.702 0.405 15.131", "As 0.703 0.406 17.583", "Ga 2.706 1.562 18.408", "As 2.702 1.560 20.859", "Ga 4.706 2.717 21.682"]}}, "perfect_crystal_r2SCAN": {"space_group": "F-43m (216)", "unstrained_cell_to_which_the_indices_refer": {"a_ang": 5.668, "b_ang": 5.668, "c_ang": 5.668, "alpha": 90.0, "beta": 90.0, "gamma": 90.0}, "bulk_modulus_at_fixed_shape_and_sites_GPa": 72, "unstrained_gap_eV": 0.96, "atoms": [{"element": "As", "neighbours_ang": "4 Ga at 2.454", "bader_charge_e": -0.73}, {"element": "Ga", "neighbours_ang": "4 As at 2.454", "bader_charge_e": 0.78}]}, "notes_on_the_results": {"doubts": ["In HSE06 the DFT code warned of gap_may_close. That is a numerical caution on a cell with little or no gap, and not a finding."]}, "run_times": ["r²SCAN relaxation of the perfect crystal, in the DFT code (2 atoms): 9 s on 8 vCPUs (AMD EPYC).", "a search of paths of slip on the learned potential PET-MAD (8 atoms): 28 s on 16 vCPUs (AMD EPYC).", "r²SCAN single points of the perfect crystal, in the DFT code (14 atoms): 87 s on 8 vCPUs (AMD EPYC).", "r²SCAN relaxations and single points along a slip, in the DFT code, 3 runs (14 atoms): 84 to 1,414 s each on 16 vCPUs (AMD EPYC).", "HSE06 single points on r²SCAN's structures, in the DFT code (14 atoms): 155 s on 16 vCPUs (AMD EPYC).", "PBEsol search for the perfect crystal's volume, in the DFT code (2 atoms): 3 s on 8 vCPUs (AMD EPYC).", "PBEsol single points on r²SCAN's structures, in the DFT code (14 atoms): 77 s on 16 vCPUs (AMD EPYC).", "LDA search for the perfect crystal's volume, in the DFT code (2 atoms): 4 s on 8 vCPUs (AMD EPYC).", "LDA single points on r²SCAN's structures, in the DFT code (14 atoms): 107 s on 16 vCPUs (AMD EPYC)."]}